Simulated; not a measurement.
{"series": "Ordered monolayers: R–SO₃H → RSO₃* + ½ H₂; bare Pt(111); 5.00 molecules per nm²", "what_changes": "the tail", "about": "These values are gathered from the members' own records, and the series may have further members that aren't given here. A pair of members is compared in the methods that have both. The methods disagree on it if two put it in opposite orders, each by more than any stated margin, and it's otherwise too close to tell if one is within that margin. Signs are counted likewise. A percentage is null where the mean size is within the margin. Agreement between methods doesn't show that they're right.", "quantities": [{"quantity": "the energy of the equation, per molecule, in eV", "methods_and_checks": ["Plane-wave PAW DFT in VASP 6.6.1, at 0 K with no vibrations. rev-vdW-DF2 relaxed the structures, and r²SCAN+rVV10, optB88-vdW and BEEF-vdW are single points on those. These calculations missed our marks against measured monolayers, as their changes of work function are off by 69 to 87%, mostly too negative, and their energies are unchecked. A second, harder search of 55 random layers found a packing over 0.1 eV lower for 3 of them, by up to 0.3 eV (16%). It moved their changes of work function, which depend strongly on the packing, by about 0.14 eV (12%) on average, and by up to 1.6 eV."], "members": [{"member": "R = butyl", "note": "This layer is overcrowded: in rev-vdW-DF2 that of 4.28 per nm², at -0.78 eV a molecule, is lower even per area. One of the face's Pt has moved by 1.2 Å under the layer, and the values include that change of the face.", "rev-vdW-DF2": -0.66, "r²SCAN+rVV10": -0.94, "optB88-vdW": -0.95, "BEEF-vdW": -0.17}, {"member": "R = phenyl", "note": "One of the face's Pt has moved by 1.2 Å under the layer, and the values include that change of the face.", "rev-vdW-DF2": -0.77, "r²SCAN+rVV10": -1.09, "optB88-vdW": -1.06, "BEEF-vdW": -0.16}, {"member": "R = octyl", "note": "One of the face's Pt has moved by 1.0 Å under the layer, and the values include that change of the face.", "rev-vdW-DF2": -0.98, "r²SCAN+rVV10": -1.26, "optB88-vdW": -1.41, "BEEF-vdW": -0.37}, {"member": "R = dodecyl", "note": "One of the face's Pt has moved by 1.0 Å under the layer, and the values include that change of the face.", "rev-vdW-DF2": -1.3, "r²SCAN+rVV10": -1.6, "optB88-vdW": -1.87, "BEEF-vdW": -0.57}, {"member": "R = octadecyl", "note": "One of the face's Pt has moved by 1.0 Å under the layer, and the values include that change of the face.", "rev-vdW-DF2": -1.78, "r²SCAN+rVV10": -2.1, "optB88-vdW": -2.57, "BEEF-vdW": -0.86}], "agreement": {"margin": 0.1, "all methods": {"on_each_member's_sign": {"agree": 5, "disagree": 0}, "on_each_pair's_order": {"agree": 9, "disagree": 0, "too_close_to_tell": 1}}, "r²SCAN+rVV10 against rev-vdW-DF2": {"on_each_member's_sign": {"agree": 5, "disagree": 0}, "on_each_pair's_order": {"agree": 10, "disagree": 0}, "mean_difference": -0.3, "mean_absolute_difference_as_percent_of_the_mean_size": 27.3, "mean_absolute_difference_in_changes_between_members_as_percent_of_their_mean_size": 4.3}, "optB88-vdW against rev-vdW-DF2": {"on_each_member's_sign": {"agree": 5, "disagree": 0}, "on_each_pair's_order": {"agree": 10, "disagree": 0}, "mean_difference": -0.474, "mean_absolute_difference_as_percent_of_the_mean_size": 43.2, "mean_absolute_difference_in_changes_between_members_as_percent_of_their_mean_size": 46.2}, "BEEF-vdW against rev-vdW-DF2": {"on_each_member's_sign": {"agree": 5, "disagree": 0}, "on_each_pair's_order": {"agree": 9, "disagree": 0, "too_close_to_tell": 1}, "mean_difference": 0.672, "mean_absolute_difference_as_percent_of_the_mean_size": 61.2, "mean_absolute_difference_in_changes_between_members_as_percent_of_their_mean_size": 35.4}}}, {"quantity": "the change of work function, in eV", "methods_and_checks": ["Plane-wave PAW DFT in VASP 6.6.1, at 0 K with no vibrations. rev-vdW-DF2 relaxed the structures, and r²SCAN+rVV10, optB88-vdW and BEEF-vdW are single points on those. These calculations missed our marks against measured monolayers, as their changes of work function are off by 69 to 87%, mostly too negative, and their energies are unchecked. A second, harder search of 55 random layers found a packing over 0.1 eV lower for 3 of them, by up to 0.3 eV (16%). It moved their changes of work function, which depend strongly on the packing, by about 0.14 eV (12%) on average, and by up to 1.6 eV."], "members": [{"member": "R = butyl", "note": "This layer is overcrowded: in rev-vdW-DF2 that of 4.28 per nm², at -0.78 eV a molecule, is lower even per area. One of the face's Pt has moved by 1.2 Å under the layer, and the values include that change of the face.", "rev-vdW-DF2": -2.49, "r²SCAN+rVV10": -2.43, "optB88-vdW": -2.41, "BEEF-vdW": -2.27}, {"member": "R = phenyl", "note": "One of the face's Pt has moved by 1.2 Å under the layer, and the values include that change of the face.", "rev-vdW-DF2": -2.97, "r²SCAN+rVV10": -2.96, "optB88-vdW": -2.93, "BEEF-vdW": -2.76}, {"member": "R = octyl", "note": "One of the face's Pt has moved by 1.0 Å under the layer, and the values include that change of the face.", "rev-vdW-DF2": -2.46, "r²SCAN+rVV10": -2.41, "optB88-vdW": -2.41, "BEEF-vdW": -2.23}, {"member": "R = dodecyl", "note": "One of the face's Pt has moved by 1.0 Å under the layer, and the values include that change of the face.", "rev-vdW-DF2": -2.48, "r²SCAN+rVV10": -2.42, "optB88-vdW": -2.43, "BEEF-vdW": -2.25}, {"member": "R = octadecyl", "note": "One of the face's Pt has moved by 1.0 Å under the layer, and the values include that change of the face.", "rev-vdW-DF2": -2.43, "r²SCAN+rVV10": -2.37, "optB88-vdW": -2.36, "BEEF-vdW": -2.21}], "agreement": {"margin": 0.3, "all methods": {"on_each_member's_sign": {"agree": 5, "disagree": 0}, "on_each_pair's_order": {"agree": 4, "disagree": 0, "too_close_to_tell": 6}}, "r²SCAN+rVV10 against rev-vdW-DF2": {"on_each_member's_sign": {"agree": 5, "disagree": 0}, "on_each_pair's_order": {"agree": 4, "disagree": 0, "too_close_to_tell": 6}, "mean_difference": 0.048, "mean_absolute_difference_as_percent_of_the_mean_size": 1.9, "mean_absolute_difference_in_changes_between_members_as_percent_of_their_mean_size": null}, "optB88-vdW against rev-vdW-DF2": {"on_each_member's_sign": {"agree": 5, "disagree": 0}, "on_each_pair's_order": {"agree": 4, "disagree": 0, "too_close_to_tell": 6}, "mean_difference": 0.058, "mean_absolute_difference_as_percent_of_the_mean_size": 2.3, "mean_absolute_difference_in_changes_between_members_as_percent_of_their_mean_size": null}, "BEEF-vdW against rev-vdW-DF2": {"on_each_member's_sign": {"agree": 5, "disagree": 0}, "on_each_pair's_order": {"agree": 4, "disagree": 0, "too_close_to_tell": 6}, "mean_difference": 0.222, "mean_absolute_difference_as_percent_of_the_mean_size": 8.7, "mean_absolute_difference_in_changes_between_members_as_percent_of_their_mean_size": null}}}]}